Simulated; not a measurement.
{"material": "P-3m1 PdTe₂(0001) on I4/m Ba₂CaWO₆(101)", "family": "metals on semiconductors and insulators", "design": {"substrate": "Ba2CaWO6", "film": "PdTe2", "fit": 1}, "method": "One abrupt interface between two stoichiometric slabs in vacuum, at 0 K, with the film strained to the substrate. Indices are on the axes of each space group's standard setting. Each crystal was relaxed beforehand in r²SCAN+rVV10 in VASP. The learned potential PET-MAD ranked its faces and endings, and with D3 chose the arrangement, and but for magnetic metals and some other magnets set the film's thinning and inner displacements and each slab's far face, which DFT holds as they are. r²SCAN+rVV10 in our DFT code (PAW, 480 eV, dipole correction) relaxed up to 6 Å on each side of the interface, and the same atoms of each slab alone, for up to three pairs of endings. The values are those of the pair with the highest work of separation less the cost of its two cuts, which is the potential's less what the bare slabs gain in DFT. Band edges are those of the unstrained bulk crystals in HSE06, plus any spin–orbit shift from r²SCAN in VASP, lined up by the atoms' potentials in each slab's middle, and followed to the interface along any field there.", "check_against_measurements": {"summary": "The barriers were compared with published measurements on 249 pairs, whatever face was measured and with a pair's two barriers related by its measured gap, and were 0.45 eV off for electrons and 0.53 for holes (root mean square), with the largest misses on wide gaps. Their differences between two substrates under one metal beat predicting none, though for electrons only narrowly without the gaps of over 5 eV, but those between two metals on one substrate didn't: they were 0.44 eV off against 0.38, though 70% of those measured at 0.2 eV or more had the right sign. The works were compared with those of 62 pairs, mostly from liquid drops on ceramics or glass and then raised by 28% (the median by which the solid metals' calculated surface energies exceed their liquids' measured surface tensions), and were 0.76 J/m² too high on average, most of all on nitrides, SiC and diamond, and their differences were worse than predicting none (1.04 against 0.54 J/m²). The dipole is unchecked. Where two metals' barriers were calculated to differ by 0.65 eV or more, the measured difference was typically a third of that, so a ranking of metals is the calculation's, and may not hold in real contacts. The 25 electron barriers that were calculated at 0.6 eV or less, with 1.5 eV or more for holes, were 0.5 eV too low on average. About a fifth of the library was added after this comparison: most of its magnets, ordered alloys and semimetals, every crystal of over 24 atoms, and those with Pr, Nd or a noble gas. Eleven electron barriers with those metals, seven of them Cr's, were then 0.77 eV off, or 0.43 without Cr on BN, which was 2.2 eV too low. Three more were stopped unfinished.", "properties": {"electron barrier": {"bar": "missed, with an error in a change of substrate of 0.63 eV, against a bar of 0.40 and 1.31 for predicting no change", "least_change_taken_as_resolved": "0.65 eV"}, "hole barrier": {"bar": "missed, with an error in a change of substrate of 0.80 eV, against a bar of 0.40 and 1.71 for predicting no change", "least_change_taken_as_resolved": "0.8 eV"}}, "failed": {"a barrier's change between two metals on one substrate": "an error of 0.44 eV, against a bar of 0.40 and 0.38 for predicting no change", "work of separation": "an error in a change of 1.04 J/m², against a bar of 0.45 and 0.54 for predicting no change"}}, "known_limit": "Against measurements of liquid metals on crystals with a gap, this method's works of separation did worse than predicting no change. They are those of ideal, clean faces, and can be many times the measured ones, above all on diamond, SiC and nitrides. Our DFT code often warns that a k-mesh, which is shifted off Γ, lacks the crystal's symmetry. For 107 bulk crystals with that warning, the HSE06 gaps were within 0.1 eV of VASP's. Its effect on the slabs is untested.", "warnings": ["Nothing tests how far the two crystals would react in time, or whether this interface could be grown. Other faces, endings or oxygen contents can give very different values."], "caution": "Some of these results are doubtful; see the notes after them.", "substrate": {"formula": "Ba2CaWO6", "space_group": "I4/m", "lattice_lengths_A": [5.925, 5.925, 8.382], "face": "(101)", "cells_in_the_ending": 2, "outer_planes_before_relaxing": "Ca, Ba₂O₆ at 1.3 Å, W₂ at 2.4 Å", "on_the_relaxed_bare_face": "each element's outermost atom lies at a depth of 0.0 Å for Ca, 0.9 Å for O, 1.2 Å for Ba and 2.1 Å for W", "hse06_gap_eV": 4.25, "r2scan_rvv10_gap_without_spin_orbit_coupling_eV": 3.27, "spin_orbit_coupling_included": true, "bare_ionisation_energy_eV": 4.25, "bare_electron_affinity_eV": 0.0}, "film": {"formula": "PdTe2", "space_group": "P-3m1", "lattice_lengths_A": [4.056, 4.056, 5.169], "face": "(0001)", "cells_in_the_ending": 1, "outer_planes_before_relaxing": "Te, Pd at 1.4 Å, Te at 2.7 Å", "on_the_relaxed_bare_face": "each element's outermost atom lies at a depth of 0.0 Å for Te and 1.4 Å for Pd", "note": "The lattice lengths are the unstrained crystal's, and the bare levels the strained film's.", "bare_work_function_eV": 4.89}, "fit": "9 cells of PdTe₂(0001) on 4 of Ba₂CaWO₆(101), with [2-1-10] along [010], in 121.6 Å² and 241 atoms; the film is strained by −2.6% and −2.6% in the plane and +3.5% along its normal", "values": {"electron_barrier_eV": 3.47, "hole_barrier_eV": 0.77, "work_of_separation_J_per_m2": 0.44, "shortest_distance_across_A": 3.12, "interface_dipole_eV": 1.42}, "standard_errors": {}, "definitions": {"electron_barrier_eV": "The substrate's conduction edge less the Fermi level.", "hole_barrier_eV": "The Fermi level less the substrate's valence edge.", "work_of_separation_J_per_m2": "The energy to part the interface into two relaxed slabs, with the film still strained.", "shortest_distance_across_A": "The shortest distance between an atom of the substrate and one of the film.", "interface_dipole_eV": "How far joining raises the film's levels against the substrate's, from where a common vacuum level puts them."}, "search": ["the learned potential PET-MAD, with D3's dispersion, relaxed 32 placings, and has a work of separation of 0.58 J/m² for this one", "Ba₂CaWO₆(101) is made neutral by a partly filled outer plane, and ends, before relaxing and in 2 cells of its face, in Ca, Ba₂O₆ at 1.3 Å, W₂ at 2.4 Å", "PdTe₂ ends, before relaxing and in one cell of its face, in Te, Pd at 1.4 Å, Te at 2.7 Å"], "other_endings": [], "bonding": "shortest distance across 3.12 Å (Te–Ca, the film's atom first); contacts within 1.17 times their covalent radii and 0.7 Å of both atoms' shortest: Te–Ca 3.3 per nm² at 3.12–3.25 Å, Te–Ba 2.5 per nm² at 3.69–4.05 Å", "structure": {"cell_A": [[-11.85, 0.0, 0.0], [5.925, -10.264, 0.0], [0.0, 0.0, 48.0]], "symbols": "Ca Ba Ba O O O O O O W W O O O O O O Ba Ba Ca Ca Ba Ba O O O O O O W W O O O O O O Ba Ba Ca Ca Ba Ba O O O O O O W W O O O O O O Ba Ba Ca Ca Ba Ba O O O O O O W W O O O O O O Ba Ba Ca Ca Ba Ba O O O O O O W W O O O O O O Ba Ba Ca Ca Ba Ba O O O O O O W W O O O O O O Ba Ba Ca Ca Ba Ba O O O O O O W W O O O O O O Ba Ba Ca Ca Ba Ba O O O O O O W W O O O O O O Ba Ba Ca Te Pd Te Te Pd Te Te Pd Te Te Pd Te Te Pd Te Te Pd Te Te Pd Te Te Pd Te Te Pd Te Te Pd Te Te Pd Te Te Pd Te Te Pd Te Te Pd Te Te Pd Te Te Pd Te Te Pd Te Te Pd Te Te Pd Te Te Pd Te Te Pd Te Te Pd Te Te Pd Te Te Pd Te Te Pd Te Te Pd Te Te Pd Te", "substrate_atoms": 160, "positions_from_the_learned_potential_A": [[-5.88, -3.38, 6.59], [-0.16, -10.15, 7.86], [-2.78, -5.21, 7.74], [1.31, -7.81, 7.64], [-1.78, -2.71, 7.67], [-2.62, -0.06, 7.63], [-8.74, -0.16, 7.74], [-1.44, -7.54, 7.8], [-4.46, -2.11, 7.51], [-8.9, -1.7, 8.73], [-2.93, -1.7, 8.67], [-7.41, -1.06, 9.88], [-1.52, -1.08, 9.83], [-0.06, -8.41, 9.93], [-3.21, -3.27, 9.8], [-10.15, -0.8, 9.92], [-4.23, -0.76, 9.83], [-5.96, -3.41, 10.06], [-2.94, -8.55, 9.9], [-5.92, -0.0, 11.21], [-2.97, -5.12, 11.19], [-8.89, -1.71, 12.4], [-2.96, -1.71, 12.4], [-1.64, -9.36, 12.47], [4.28, -9.36, 12.47], [-5.92, -1.85, 12.5], [-2.96, -6.98, 12.5], [-4.36, -9.31, 12.53], [1.57, -9.31, 12.53], [-2.96, -8.55, 13.61], [-5.92, -3.42, 13.61], [-1.57, -7.79, 14.69], [-4.53, -2.66, 14.69], [-2.96, -10.12, 14.72], [2.96, -10.12, 14.72], [-4.28, -7.74, 14.75], [-7.24, -2.61, 14.75], [-0.0, -10.26, 14.82], [-2.96, -5.13, 14.82], [-8.89, -1.71, 16.03], [-2.96, -1.71, 16.03], [-2.96, -8.55, 17.24], [-5.92, -3.42, 17.24], [-1.64, -5.94, 17.31], [-4.61, -0.8, 17.31], [-0.0, -8.69, 17.34], [-2.96, -3.56, 17.34], [-1.4, -0.76, 17.37], [-7.32, -0.76, 17.37], [-2.96, -5.13, 18.45], [-0.0, -10.26, 18.45], [-4.53, -9.5, 19.53], [1.4, -9.5, 19.53], [-2.96, -6.7, 19.56], [-5.92, -1.57, 19.56], [-4.28, -4.32, 19.59], [-1.32, -9.46, 19.59], [-8.89, -1.71, 19.66], [-2.96, -1.71, 19.66], [-2.96, -8.56, 20.89], [-5.94, -3.42, 20.88], [-2.98, -5.13, 22.2], [-5.91, -0.01, 22.06], [-1.72, -2.65, 22.12], [1.24, -7.79, 22.12], [-8.67, -0.18, 22.18], [-2.87, -0.17, 22.09], [-4.45, -2.36, 22.2], [-1.46, -7.46, 22.17], [-2.95, -1.72, 23.33], [-8.9, -1.71, 23.39], [-1.5, -1.03, 24.24], [-7.34, -1.25, 24.43], [-3.11, -3.25, 24.34], [-0.28, -8.5, 24.32], [-4.25, -0.7, 24.35], [-10.02, -0.65, 24.39], [-3.11, -8.42, 24.4], [-5.77, -3.52, 24.3], [-5.92, -0.0, 25.52], [3.01, -8.51, 6.59], [2.81, -5.02, 7.86], [-11.67, -0.08, 7.74], [-7.58, -2.67, 7.64], [-4.74, -7.84, 7.67], [-5.58, -5.19, 7.63], [0.15, -5.29, 7.74], [-10.32, -2.41, 7.8], [-7.42, -7.24, 7.51], [-0.01, -6.83, 8.73], [-5.89, -6.84, 8.67], [1.48, -6.19, 9.88], [-4.48, -6.21, 9.83], [-8.95, -3.28, 9.93], [-6.17, -8.4, 9.8], [-1.27, -5.93, 9.92], [-7.19, -5.89, 9.83], [2.93, -8.54, 10.06], [0.02, -3.42, 9.9], [-8.88, -5.13, 11.21], [5.92, -10.26, 11.19], [0.0, -6.84, 12.4], [-5.92, -6.84, 12.4], [1.32, -4.22, 12.47], [-4.61, -4.22, 12.47], [2.96, -6.98, 12.5], [0.0, -1.85, 12.5], [-1.4, -4.18, 12.53], [-7.32, -4.18, 12.53], [0.0, -3.42, 13.61], [2.96, -8.55, 13.61], [1.4, -2.66, 14.69], [4.36, -7.79, 14.69], [0.0, -4.99, 14.72], [-5.92, -4.99, 14.72], [-1.32, -2.61, 14.75], [1.64, -7.74, 14.75], [-8.89, -5.13, 14.82], [-5.92, -10.26, 14.82], [0.0, -6.84, 16.03], [-5.92, -6.84, 16.03], [0.0, -3.42, 17.24], [2.96, -8.55, 17.24], [-10.53, -0.8, 17.31], [-7.57, -5.94, 17.31], [-8.89, -3.56, 17.34], [-5.92, -8.69, 17.34], [-4.36, -5.89, 17.37], [1.57, -5.89, 17.37], [-5.92, -10.26, 18.45], [-8.89, -5.13, 18.45], [-1.57, -4.37, 19.53], [-7.49, -4.37, 19.53], [0.0, -1.57, 19.56], [2.96, -6.7, 19.56], [4.61, -9.46, 19.59], [1.64, -4.32, 19.59], [-0.0, -6.84, 19.66], [-5.92, -6.84, 19.66], [0.0, -3.42, 20.89], [2.96, -8.55, 20.86], [-5.91, -10.26, 22.23], [-8.88, -5.14, 22.06], [-4.64, -7.76, 22.17], [-7.65, -2.69, 22.2], [0.2, -5.28, 22.2], [-5.81, -5.29, 22.11], [-7.38, -7.48, 22.14], [-10.36, -2.33, 22.25], [-5.93, -6.83, 23.33], [-0.03, -6.85, 23.34], [-4.52, -6.13, 24.31], [1.53, -6.38, 24.38], [-6.12, -8.38, 24.32], [-9.22, -3.32, 24.42], [-7.28, -5.84, 24.32], [-1.21, -5.88, 24.36], [-0.18, -3.37, 24.38], [3.1, -8.64, 24.19], [2.89, -5.17, 25.52], [-3.19, -7.53, 41.41], [-3.19, -9.81, 39.97], [-5.16, -8.67, 38.57], [-3.19, -7.52, 36.06], [-3.19, -9.81, 34.62], [-5.16, -8.67, 33.19], [-3.19, -7.53, 30.74], [-3.22, -9.83, 29.34], [-5.12, -8.67, 27.83], [-7.14, -7.53, 41.41], [4.71, -9.81, 39.97], [2.74, -8.67, 38.57], [-7.14, -7.52, 36.06], [4.71, -9.81, 34.62], [2.74, -8.67, 33.19], [-7.14, -7.54, 30.69], [4.71, -9.81, 29.22], [2.7, -8.65, 27.83], [0.76, -7.53, 41.41], [0.76, -9.81, 39.97], [-1.21, -8.67, 38.57], [0.76, -7.52, 36.06], [0.76, -9.81, 34.62], [-1.21, -8.67, 33.19], [0.77, -7.53, 30.72], [0.74, -9.82, 29.27], [-1.31, -8.64, 27.91], [-5.16, -4.11, 41.41], [-5.16, -6.39, 39.97], [-7.14, -5.25, 38.57], [-5.16, -4.1, 36.06], [-5.16, -6.39, 34.62], [-7.14, -5.25, 33.19], [-5.13, -4.13, 30.77], [-5.12, -6.41, 29.3], [-7.05, -5.2, 27.96], [-9.11, -4.11, 41.41], [2.74, -6.39, 39.97], [0.76, -5.25, 38.57], [-9.11, -4.1, 36.06], [2.74, -6.39, 34.62], [0.76, -5.25, 33.19], [-9.13, -4.11, 30.74], [2.73, -6.37, 29.28], [0.71, -5.19, 27.88], [-1.21, -4.11, 41.41], [-1.21, -6.39, 39.97], [-3.19, -5.25, 38.57], [-1.21, -4.1, 36.06], [-1.21, -6.39, 34.62], [-3.19, -5.25, 33.19], [-1.22, -4.1, 30.72], [-1.23, -6.37, 29.31], [-3.18, -5.26, 27.81], [-7.14, -0.69, 41.41], [-7.14, -2.97, 39.97], [-9.11, -1.83, 38.57], [-7.14, -0.68, 36.06], [-7.14, -2.96, 34.62], [-9.11, -1.82, 33.19], [-7.14, -0.67, 30.75], [-7.15, -2.96, 29.38], [-9.1, -1.83, 27.86], [-11.09, -0.69, 41.41], [0.76, -2.97, 39.97], [-1.21, -1.83, 38.57], [-11.09, -0.68, 36.06], [0.76, -2.96, 34.62], [-1.21, -1.82, 33.19], [-11.13, -0.67, 30.7], [0.76, -2.95, 29.32], [-1.19, -1.86, 27.83], [-3.19, -0.69, 41.41], [-3.19, -2.97, 39.97], [-5.16, -1.83, 38.57], [-3.19, -0.68, 36.06], [-3.19, -2.96, 34.62], [-5.16, -1.82, 33.19], [-3.18, -0.68, 30.68], [-3.16, -2.99, 29.29], [-5.18, -1.92, 27.92]], "relaxed_positions_A": [[-5.88, -3.38, 6.59], [-0.16, -10.15, 7.86], [-2.78, -5.21, 7.74], [1.31, -7.81, 7.64], [-1.78, -2.71, 7.67], [-2.62, -0.06, 7.63], [-8.74, -0.16, 7.74], [-1.44, -7.54, 7.8], [-4.46, -2.11, 7.51], [-8.9, -1.7, 8.73], [-2.93, -1.7, 8.67], [-7.41, -1.06, 9.88], [-1.52, -1.08, 9.83], [-0.06, -8.41, 9.93], [-3.21, -3.27, 9.8], [-10.15, -0.8, 9.92], [-4.23, -0.76, 9.83], [-5.96, -3.41, 10.06], [-2.94, -8.55, 9.9], [-5.92, -0.0, 11.21], [-2.97, -5.12, 11.19], [-8.89, -1.71, 12.4], [-2.96, -1.71, 12.4], [-1.64, -9.36, 12.47], [4.28, -9.36, 12.47], [-5.92, -1.85, 12.5], [-2.96, -6.98, 12.5], [-4.36, -9.31, 12.53], [1.57, -9.31, 12.53], [-2.96, -8.55, 13.61], [-5.92, -3.42, 13.61], [-1.57, -7.79, 14.69], [-4.53, -2.66, 14.69], [-2.96, -10.12, 14.72], [2.96, -10.12, 14.72], [-4.28, -7.74, 14.75], [-7.24, -2.61, 14.75], [0.0, -10.26, 14.82], [-2.96, -5.13, 14.82], [-8.89, -1.71, 16.03], [-2.96, -1.71, 16.03], [-2.96, -8.55, 17.24], [-5.92, -3.42, 17.24], [-1.64, -5.94, 17.31], [-4.61, -0.8, 17.31], [0.0, -8.69, 17.34], [-2.96, -3.56, 17.34], [-1.4, -0.76, 17.37], [-7.32, -0.76, 17.37], [-2.96, -5.13, 18.45], [0.0, -10.26, 18.45], [-4.53, -9.5, 19.53], [1.4, -9.5, 19.53], [-2.96, -6.7, 19.56], [-5.92, -1.57, 19.56], [-4.28, -4.32, 19.59], [-1.32, -9.46, 19.59], [-8.89, -1.71, 19.66], [-2.96, -1.71, 19.66], [-2.96, -8.56, 20.87], [-5.93, -3.42, 20.86], [-2.98, -5.13, 22.15], [-5.9, -0.01, 22.01], [-1.69, -2.63, 22.15], [1.26, -7.76, 22.15], [-8.68, -0.14, 22.25], [-2.88, -0.16, 22.12], [-4.42, -2.38, 22.2], [-1.45, -7.45, 22.18], [-2.94, -1.73, 23.35], [-8.91, -1.7, 23.39], [-1.51, -1.01, 24.28], [-7.35, -1.24, 24.47], [-3.1, -3.26, 24.37], [-0.28, -8.5, 24.32], [-4.25, -0.73, 24.38], [-10.05, -0.71, 24.45], [-3.09, -8.46, 24.33], [-5.79, -3.52, 24.26], [-5.93, -0.01, 25.49], [3.01, -8.51, 6.59], [2.81, -5.02, 7.86], [-11.67, -0.08, 7.74], [-7.58, -2.67, 7.64], [-4.74, -7.84, 7.67], [-5.58, -5.19, 7.63], [0.15, -5.29, 7.74], [-10.32, -2.41, 7.8], [-7.42, -7.24, 7.51], [-0.01, -6.83, 8.73], [-5.89, -6.84, 8.67], [1.48, -6.19, 9.88], [-4.48, -6.21, 9.83], [-8.95, -3.28, 9.93], [-6.17, -8.4, 9.8], [-1.27, -5.93, 9.92], [-7.19, -5.89, 9.83], [2.93, -8.54, 10.06], [0.02, -3.42, 9.9], [-8.88, -5.13, 11.21], [5.92, -10.26, 11.19], [0.0, -6.84, 12.4], [-5.92, -6.84, 12.4], [1.32, -4.22, 12.47], [-4.61, -4.22, 12.47], [2.96, -6.98, 12.5], [0.0, -1.85, 12.5], [-1.4, -4.18, 12.53], [-7.32, -4.18, 12.53], [0.0, -3.42, 13.61], [2.96, -8.55, 13.61], [1.4, -2.66, 14.69], [4.36, -7.79, 14.69], [0.0, -4.99, 14.72], [-5.92, -4.99, 14.72], [-1.32, -2.61, 14.75], [1.64, -7.74, 14.75], [-8.89, -5.13, 14.82], [-5.92, -10.26, 14.82], [0.0, -6.84, 16.03], [-5.92, -6.84, 16.03], [0.0, -3.42, 17.24], [2.96, -8.55, 17.24], [-10.53, -0.8, 17.31], [-7.57, -5.94, 17.31], [-8.89, -3.56, 17.34], [-5.92, -8.69, 17.34], [-4.36, -5.89, 17.37], [1.57, -5.89, 17.37], [-5.92, -10.26, 18.45], [-8.89, -5.13, 18.45], [-1.57, -4.37, 19.53], [-7.49, -4.37, 19.53], [0.0, -1.57, 19.56], [2.96, -6.7, 19.56], [4.61, -9.46, 19.59], [1.64, -4.32, 19.59], [0.0, -6.84, 19.66], [-5.92, -6.84, 19.66], [0.01, -3.42, 20.87], [2.96, -8.55, 20.84], [-5.93, -10.26, 22.17], [-8.86, -5.14, 22.01], [-4.63, -7.74, 22.17], [-7.63, -2.65, 22.21], [0.2, -5.26, 22.25], [-5.84, -5.28, 22.13], [-7.36, -7.51, 22.16], [-10.34, -2.32, 22.24], [-5.9, -6.85, 23.35], [-0.04, -6.84, 23.35], [-4.5, -6.12, 24.32], [1.52, -6.4, 24.42], [-6.08, -8.39, 24.35], [-9.19, -3.34, 24.42], [-7.26, -5.88, 24.35], [-1.2, -5.89, 24.41], [-0.15, -3.37, 24.33], [3.1, -8.65, 24.18], [2.9, -5.18, 25.48], [-3.15, -7.56, 41.42], [-3.15, -9.84, 39.98], [-5.13, -8.7, 38.58], [-3.15, -7.55, 36.07], [-3.15, -9.83, 34.63], [-5.13, -8.69, 33.2], [-3.21, -7.53, 30.72], [-3.24, -9.81, 29.3], [-5.17, -8.65, 27.8], [-7.1, -7.56, 41.42], [4.75, -9.84, 39.98], [2.77, -8.7, 38.58], [-7.1, -7.55, 36.07], [4.75, -9.83, 34.63], [2.77, -8.69, 33.2], [-7.16, -7.52, 30.69], [4.68, -9.8, 29.24], [2.69, -8.64, 27.85], [0.8, -7.56, 41.42], [0.8, -9.84, 39.98], [-1.18, -8.7, 38.58], [0.8, -7.55, 36.07], [0.8, -9.83, 34.63], [-1.18, -8.69, 33.2], [0.74, -7.52, 30.71], [0.71, -9.8, 29.28], [-1.32, -8.62, 27.89], [-5.12, -4.14, 41.42], [-5.13, -6.42, 39.98], [-7.1, -5.28, 38.58], [-5.12, -4.13, 36.07], [-5.13, -6.41, 34.63], [-7.1, -5.27, 33.2], [-5.16, -4.11, 30.77], [-5.13, -6.4, 29.32], [-7.05, -5.19, 27.95], [-9.07, -4.14, 41.42], [2.77, -6.42, 39.98], [0.8, -5.28, 38.58], [-9.07, -4.13, 36.07], [2.77, -6.41, 34.63], [0.8, -5.27, 33.2], [-9.17, -4.08, 30.7], [2.71, -6.35, 29.28], [0.68, -5.2, 27.86], [-1.17, -4.14, 41.42], [-1.18, -6.42, 39.98], [-3.15, -5.28, 38.58], [-1.17, -4.13, 36.07], [-1.18, -6.41, 34.63], [-3.15, -5.27, 33.2], [-1.23, -4.08, 30.7], [-1.25, -6.36, 29.32], [-3.2, -5.25, 27.81], [-7.1, -0.72, 41.42], [-7.1, -3.0, 39.98], [-9.08, -1.86, 38.58], [-7.1, -0.71, 36.07], [-7.1, -2.99, 34.63], [-9.08, -1.85, 33.2], [-7.18, -0.65, 30.72], [-7.17, -2.95, 29.37], [-9.11, -1.83, 27.81], [-11.05, -0.72, 41.42], [0.8, -3.0, 39.98], [-1.18, -1.86, 38.58], [-11.05, -0.71, 36.07], [0.8, -2.99, 34.63], [-1.18, -1.85, 33.2], [-11.14, -0.66, 30.66], [0.73, -2.93, 29.29], [-1.25, -1.83, 27.8], [-3.15, -0.72, 41.42], [-3.15, -3.0, 39.98], [-5.13, -1.86, 38.58], [-3.15, -0.71, 36.07], [-3.15, -2.99, 34.63], [-5.13, -1.85, 33.2], [-3.21, -0.67, 30.68], [-3.18, -2.98, 29.31], [-5.19, -1.92, 27.92]], "largest_force_eV_per_A": 0.062}, "notes_on_the_results": {"warnings": ["Ba₂CaWO₆'s bare levels, and so the dipole, are those of its partly filled plane, and may be far from a real surface's. So may the line-up, where the crystals hardly bond."]}, "run_times": ["structure search with the learned potential PET-MAD and D3 (241 atoms): 472 s on 16 vCPUs (AMD EPYC).", "r²SCAN+rVV10 potentials and edges of a bulk crystal in our DFT code (10 atoms): 16 s on 16 vCPUs (Intel Xeon).", "HSE06 band edges of a bulk crystal in our DFT code (10 atoms): 11 s on 16 vCPUs (AMD EPYC).", "r²SCAN+rVV10 relaxation of a slab in our DFT code, 3 runs (81 to 241 atoms): 107 to 2,408 s each on 16 vCPUs (Intel Xeon).", "r²SCAN+rVV10 single point of a slab in our DFT code (241 atoms): 1,240 s on 60 vCPUs (Intel Xeon).", "r²SCAN+rVV10 single point of a slab in our DFT code, 2 runs (81 to 160 atoms): 302 to 342 s each on 16 vCPUs (Intel Xeon)."]}